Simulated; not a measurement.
{"series": "Tensile strength of grain boundaries of W (bcc) with C", "what_changes": "the boundary, and with it the coverage", "about": "These values are gathered from the members' own records, and the series may have further members that aren't given here. A pair of members is compared in the methods that have both. The methods disagree on it if two put it in opposite orders, each by more than any stated margin, and it's otherwise too close to tell if one is within that margin. Signs are counted likewise. A percentage is null where the mean size is within the margin. Agreement between methods doesn't show that they're right.", "quantities": [{"quantity": "the ideal tensile strength, in GPa", "methods_and_checks": ["Plane-wave PAW DFT in VASP 6.6.1 (our patched build, which its runs name), at 0 K, without vibrations or spin–orbit coupling. A periodic bicrystal is stretched along its boundaries' normal, with its width held at the bulk's and no shear strain, and its atoms are relaxed at each step. The strength is the highest normal stress on that path. r²SCAN, PBEsol and RPBE each have a path of their own, on their own lattice and with their own random shaking. The cell is too small for a crack or a dislocation to start locally, so this is an ideal strength, far above a real one. In our tests, other shaking and a finer k-mesh changed 15 strengths of six boundaries by a median 2%, but one by over 10% (Cu with Bi), and moved Cu's stresses before the peak by up to 9% of its strength, and Al's by about 5%. Merely rerunning an Ir boundary that rearranges changed its strength by up to 12%. Doubling the cell's narrow side lowered the strength of Mo's Σ5 (310) by 11%, and made the Σ3 (111) of Mo and W give way sooner too, but didn't change that of NiAl's Σ5 (310). A second code, our DFT code, with the unstretched cell's height and shear relaxed, gave seven r²SCAN strengths from 5% lower to 0.5% higher. This sort passed its lab check, of the sign of a guest's effect in metals, but with no margin. By the median of two or three boundaries, r²SCAN had the right sign for 36 of 37 pairs of guest and metal that mechanical tests find embrittled, and for 4 of 6 that they find strengthened. Three of those six changes are within 2% of zero, and it wrongly has Th weaken Ir by about 30%. Two more pairs had too few values. Most of the measurements are loose, and the strengths' sizes are unchecked."], "members": [{"member": "Σ3 (111)[1-10] symmetric tilt boundary, at 5.7 atoms per nm²", "note": "In r²SCAN, PBEsol and RPBE, the boundary with C gave way in part before its highest stress, so that is a rearranged structure's, and may depend much on the steps and the shaking.", "r²SCAN": 47.2, "PBEsol": 49.2, "RPBE": 43.4}, {"member": "Σ7 (321)[-111] symmetric tilt boundary, at 2.7 atoms per nm²", "r²SCAN": 33.6, "PBEsol": 34.5, "RPBE": 29.6}, {"member": "Σ9 (114)[1-10] symmetric tilt boundary, at 4.7 atoms per nm²", "r²SCAN": 42.9, "PBEsol": 42.8, "RPBE": 37.9}], "agreement": {"margin": 2.5, "all methods": {"on_each_member's_sign": {"agree": 3, "disagree": 0}, "on_each_pair's_order": {"agree": 3, "disagree": 0}}, "PBEsol against r²SCAN": {"on_each_member's_sign": {"agree": 3, "disagree": 0}, "on_each_pair's_order": {"agree": 3, "disagree": 0}, "mean_difference": 0.933, "mean_absolute_difference_as_percent_of_the_mean_size": 2.4, "mean_absolute_difference_in_changes_between_members_as_percent_of_their_mean_size": 15.4}, "RPBE against r²SCAN": {"on_each_member's_sign": {"agree": 3, "disagree": 0}, "on_each_pair's_order": {"agree": 3, "disagree": 0}, "mean_difference": -4.27, "mean_absolute_difference_as_percent_of_the_mean_size": 10.3, "mean_absolute_difference_in_changes_between_members_as_percent_of_their_mean_size": 8.8}}}, {"quantity": "its change from that of the clean boundary, in per cent", "methods_and_checks": ["Plane-wave PAW DFT in VASP 6.6.1 (our patched build, which its runs name), at 0 K, without vibrations or spin–orbit coupling. A periodic bicrystal is stretched along its boundaries' normal, with its width held at the bulk's and no shear strain, and its atoms are relaxed at each step. The strength is the highest normal stress on that path. r²SCAN, PBEsol and RPBE each have a path of their own, on their own lattice and with their own random shaking. The cell is too small for a crack or a dislocation to start locally, so this is an ideal strength, far above a real one. In our tests, other shaking and a finer k-mesh changed 15 strengths of six boundaries by a median 2%, but one by over 10% (Cu with Bi), and moved Cu's stresses before the peak by up to 9% of its strength, and Al's by about 5%. Merely rerunning an Ir boundary that rearranges changed its strength by up to 12%. Doubling the cell's narrow side lowered the strength of Mo's Σ5 (310) by 11%, and made the Σ3 (111) of Mo and W give way sooner too, but didn't change that of NiAl's Σ5 (310). A second code, our DFT code, with the unstretched cell's height and shear relaxed, gave seven r²SCAN strengths from 5% lower to 0.5% higher. This sort passed its lab check, of the sign of a guest's effect in metals, but with no margin. By the median of two or three boundaries, r²SCAN had the right sign for 36 of 37 pairs of guest and metal that mechanical tests find embrittled, and for 4 of 6 that they find strengthened. Three of those six changes are within 2% of zero, and it wrongly has Th weaken Ir by about 30%. Two more pairs had too few values. Most of the measurements are loose, and the strengths' sizes are unchecked."], "members": [{"member": "Σ3 (111)[1-10] symmetric tilt boundary, at 5.7 atoms per nm²", "note": "In r²SCAN, PBEsol and RPBE, the boundary with C gave way in part before its highest stress, so that is a rearranged structure's, and may depend much on the steps and the shaking.", "r²SCAN": 1.4, "PBEsol": 4.3, "RPBE": 2.8}, {"member": "Σ7 (321)[-111] symmetric tilt boundary, at 2.7 atoms per nm²", "r²SCAN": 1.9, "PBEsol": 4.4, "RPBE": 2.3}, {"member": "Σ9 (114)[1-10] symmetric tilt boundary, at 4.7 atoms per nm²", "r²SCAN": 25.4, "PBEsol": 19.5, "RPBE": 21.6}], "agreement": {"margin": 10.0, "all methods": {"on_each_member's_sign": {"agree": 1, "disagree": 0, "too_close_to_tell": 2}, "on_each_pair's_order": {"agree": 2, "disagree": 0, "too_close_to_tell": 1}}, "PBEsol against r²SCAN": {"on_each_member's_sign": {"agree": 1, "disagree": 0, "too_close_to_tell": 2}, "on_each_pair's_order": {"agree": 2, "disagree": 0, "too_close_to_tell": 1}, "mean_difference": -0.167, "mean_absolute_difference_as_percent_of_the_mean_size": null, "mean_absolute_difference_in_changes_between_members_as_percent_of_their_mean_size": 36.7}, "RPBE against r²SCAN": {"on_each_member's_sign": {"agree": 1, "disagree": 0, "too_close_to_tell": 2}, "on_each_pair's_order": {"agree": 2, "disagree": 0, "too_close_to_tell": 1}, "mean_difference": -0.667, "mean_absolute_difference_as_percent_of_the_mean_size": null, "mean_absolute_difference_in_changes_between_members_as_percent_of_their_mean_size": 21.7}}}]}